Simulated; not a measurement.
{"subject": "Diffusion of Cu's own atoms along the coincidence interface of Cu(111) with Si-terminated 3C-SiC(111)", "series": ["Solutes and the host's own atoms diffusing along the coincidence interface of Cu(111) with Si-terminated 3C-SiC(111), in which the moving element changes", "Diffusion of the host's own atoms along interfaces of Cu (fcc), in which the liner or cap changes"], "method": "Plane-wave PAW r²SCAN, at a cutoff of 450 eV, with no spin–orbit coupling, zero-point energy, tunnelling or entropy. The periodic cell has 163 sites and one defect, 9.1 Å from its images. Its size is fixed, as are the atoms at its second interface, 14.4 Å away through the Cu and 10.3 Å on the other side. The perfect crystal's cell has 108 sites, and meshes that are about as dense. A learned potential proposed the defect's forms and the hops between them, some of several atoms at once, from 4.5 Å into the Cu, where heights are negative, to 1.0 Å beyond the interface. An optimiser of ours then relaxed on r²SCAN's forces the forms that might be lowest, and the forms and saddles of the lowest routes, aiming at 0.03 eV/Å, on 6 k-points and with a Gaussian smearing of 0.25 eV. Those runs had no spin. Each relaxed hop was traced from end to end, in steps that move no atom by more than about 1 Å, so a short one may have no points but its ends and its top. No frequencies were calculated. Each energy is a single point on 34 k-points, with a search for lower electronic states, extrapolated from a smearing of 0.15 eV. There the program solves a few k-points and interpolates to the rest, and the search's trials take a coarser mesh. The other methods are such single points on r²SCAN's deciding structures, on 34 k-points, scaled to their own volume of Cu: PBEsol (390 eV, lengths × 0.9964) and RPBE (390 eV, lengths × 1.0269). Lengths, charges and moments are r²SCAN's. A route is a chain of hops that carries the defect on without end, at least partly along the named direction, and its migration barrier is its highest point over that defect's lowest form. An activation energy adds the cost of forming that defect, with the host's atoms taken from or given to the perfect crystal.", "known_errors": "In random cases without a gap, a second search, twice as hard and on another potential, changed the easiest direction's value by 0.03 eV on average (2% of the mean value), and by over 0.1 eV in 4 of 32, and the other direction's by 0.02 eV on average (1% of the mean value), and by over 0.1 eV in 3 of 32. In tests, mostly of metals' grain boundaries, a new search in a cell of about twice the area changed the easiest direction's value by 0.15 eV on average (8% of the mean value), and by over 0.1 eV in 7 of 12, and the other direction's by 0.13 eV on average (6% of the mean value), and by over 0.1 eV in 3 of 11. One ordered boundary or interface at 0 K isn't a real one, which is more disordered and has many routes.", "lab_check": "This sort missed its lab check, of activation energies along wires' interfaces. Differences between liners or caps were off by 0.39 eV, or 128% of their measured size. Real liners and caps are often amorphous, and ours are crystals.", "clean_interface": {"method": "r²SCAN", "surface_cells_of_wire_and_partner": [13, 9], "angle_between_their_shortest_lattice_vectors_deg": 13.9, "wire_strain_percent": 0, "partner_principal_strains_percent": [-1.4, -1.4], "wire_thickness_A": 14.4, "partner_thickness_A": 10.3, "wire_atoms_in_a_full_layer": 13, "wire_atoms_added_at_the_interface": 0, "wires_outer_layers": [{"atoms": 13, "spacing_from_the_partners_first_layer_A": 2.2}], "pairs_across_the_interface": {"Cu-C": {"shortest_A": 2.81}, "Cu-Si": {"shortest_A": 2.33, "within_2.92_A": {"pairs_per_nm2": 26.4, "mean_A": 2.55}}}, "work_of_separation_J_m2": 3.3, "work_of_parting_one_layer_within_the_wire_J_m2": 2.95, "found_by": "learned potentials' searches over translations and the number of the wire's atoms, with the lowest forms relaxed in r²SCAN. The orientation and termination were chosen, and the interface was kept sharp."}, "doubts": ["Some of these results are doubtful; see the notes after them."], "in_the_perfect_crystal": [{"defect": "the Cu vacancy", "searched": {"PET-MAD": {"starts": 5, "forms": 1, "paths": 1}, "r²SCAN": {"forms": 1, "paths": 1}}, "forms": [{"form": "A", "emptiest_Cu_site_before_it_was_emptied": {"neighbours_A": {"Cu": [2.53, 2.53, 2.53, 2.53, 2.53, 2.53, 2.53, 2.53, 2.53, 2.53, 2.53, 2.53]}, "next_atom_beyond_those_A": 3.58, "Voronoi_volume_A3": 11.4}, "nearest_atom_to_that_site_now_A": 2.5, "over_the_lowest_form_eV": {"r²SCAN": 0.0}}], "formation_energy_eV": {"r²SCAN": 1.16, "PBEsol": 1.26, "RPBE": 1.01}, "main_hops": [{"hop": 1, "between_forms": ["A", "A"], "atoms_that_move_A": [["Cu", 2.47]], "Cu_at_the_top": {"neighbours_A": {"Cu": [2.34, 2.34, 2.34, 2.34, 2.71, 2.72, 2.72, 2.72]}, "next_atom_beyond_those_A": 3.31, "Voronoi_volume_A3": 14.4, "Bader_charge_e": 0.08}, "top_over_its_two_ends_eV": {"r²SCAN": [0.8, 0.8]}, "top_over_the_lowest_form_eV": {"r²SCAN": 0.8}}], "lowest_route_in_any_direction": {"hops_in_a_repeat": 1, "repeat_A": 2.53, "highest_hop": 1, "migration_barrier_eV": {"r²SCAN": 0.8, "PBEsol": 0.81, "RPBE": 0.69}}}, {"defect": "the Cu interstitial", "searched": {"PET-MAD": {"starts": 36, "forms": 2, "paths": 381}, "r²SCAN": {"forms": 1, "paths": 1, "further_tops_looked_at": 4}}, "forms": [{"form": "A", "Cu_atom_farthest_off_a_site": {"neighbours_A": {"Cu": [2.1, 2.23, 2.23, 2.23, 2.23, 2.5, 2.64, 2.64, 2.64, 2.64]}, "next_atom_beyond_those_A": 3.61, "Voronoi_volume_A3": 10.1, "from_the_nearest_Cu_site_A": 1.05, "Bader_charge_e": -0.12}, "host_atoms_well_off_their_sites": 2, "over_the_lowest_form_eV": {"r²SCAN": 0.0}}], "formation_energy_eV": {"r²SCAN": 3.5, "PBEsol": 3.62, "RPBE": 3.05}, "main_hops": [{"hop": 1, "between_forms": ["A", "A"], "atoms_that_move_A": [["Cu", 1.7], ["Cu", 1.7], ["Cu", 1.02], ["Cu", 1.01]], "Cu_at_the_top": {"neighbours_A": {"Cu": [2.13, 2.14, 2.21, 2.21, 2.32, 2.32, 2.59, 2.59]}, "next_atom_beyond_those_A": 3.11, "Voronoi_volume_A3": 10.1, "Bader_charge_e": -0.12}, "top_over_its_two_ends_eV": {"r²SCAN": [0.13, 0.13]}, "top_over_the_lowest_form_eV": {"r²SCAN": 0.13}}], "lowest_route_in_any_direction": {"hops_in_a_repeat": 2, "repeat_A": 7.15, "highest_hop": 1, "migration_barrier_eV": {"r²SCAN": 0.13, "PBEsol": 0.14, "RPBE": 0.12}}}], "at_the_interface": [{"defect": "the Cu vacancy", "searched": {"PET-MAD": {"starts": 42, "forms": 10, "paths": 40}, "r²SCAN": {"forms": 8, "paths": 3, "further_tops_looked_at": 7}}, "forms": [{"form": "A", "emptiest_Cu_site_before_it_was_emptied": {"height_A": -1.07, "neighbours_A": {"Cu": [2.47, 2.51, 2.51, 2.54, 2.55, 2.56, 2.57, 2.57, 2.58], "Si": [2.6, 2.74]}, "next_atom_beyond_those_A": 3.11, "Voronoi_volume_A3": 12.4}, "nearest_atom_to_that_site_now_A": 2.42, "over_the_lowest_form_eV": {"r²SCAN": 0.0}}, {"form": "B", "emptiest_Cu_site_before_it_was_emptied": {"height_A": -1.0, "neighbours_A": {"Cu": [2.47, 2.52, 2.52, 2.54, 2.56, 2.58, 2.6, 2.62, 2.62], "Si": [2.57, 2.69, 3.07], "C": [2.81]}, "next_atom_beyond_those_A": 3.63, "Voronoi_volume_A3": 12.4}, "nearest_atom_to_that_site_now_A": 2.42, "over_the_lowest_form_eV": {"r²SCAN": 0.07}}, {"form": "C", "emptiest_Cu_site_before_it_was_emptied": {"height_A": -1.16, "neighbours_A": {"Si": [2.39], "Cu": [2.47, 2.49, 2.52, 2.52, 2.53, 2.54, 2.54, 2.55, 2.57]}, "next_atom_beyond_those_A": 3.22, "Voronoi_volume_A3": 12.3}, "nearest_atom_to_that_site_now_A": 2.25, "over_the_lowest_form_eV": {"r²SCAN": 0.13}}, {"form": "D", "emptiest_Cu_site_before_it_was_emptied": {"height_A": -1.14, "neighbours_A": {"Si": [2.38], "Cu": [2.47, 2.5, 2.52, 2.52, 2.53, 2.54, 2.54, 2.57, 2.58]}, "next_atom_beyond_those_A": 3.06, "Voronoi_volume_A3": 12.3}, "nearest_atom_to_that_site_now_A": 2.25, "over_the_lowest_form_eV": {"r²SCAN": 0.15}}, {"form": "E", "emptiest_Cu_site_before_it_was_emptied": {"height_A": -3.18, "neighbours_A": {"Cu": [2.49, 2.51, 2.52, 2.52, 2.52, 2.53, 2.53, 2.54, 2.54, 2.55, 2.57, 2.62]}, "next_atom_beyond_those_A": 3.51, "Voronoi_volume_A3": 11.5}, "nearest_atom_to_that_site_now_A": 2.38, "over_the_lowest_form_eV": {"r²SCAN": 0.17}}, {"form": "F", "emptiest_Cu_site_before_it_was_emptied": {"height_A": -3.2, "neighbours_A": {"Cu": [2.5, 2.51, 2.52, 2.52, 2.52, 2.52, 2.53, 2.53, 2.54, 2.54, 2.56, 2.58]}, "next_atom_beyond_those_A": 3.51, "Voronoi_volume_A3": 11.4}, "nearest_atom_to_that_site_now_A": 2.44, "over_the_lowest_form_eV": {"r²SCAN": 0.22}}, {"form": "G", "emptiest_Cu_site_before_it_was_emptied": {"height_A": -3.16, "neighbours_A": {"Cu": [2.53, 2.53, 2.53, 2.53, 2.53, 2.53, 2.54, 2.54, 2.54, 2.54, 2.54, 2.54]}, "next_atom_beyond_those_A": 3.57, "Voronoi_volume_A3": 11.5}, "nearest_atom_to_that_site_now_A": 2.5, "over_the_lowest_form_eV": {"r²SCAN": 0.23}}], "formation_energy_eV": {"r²SCAN": 0.97, "PBEsol": 1.1, "RPBE": 0.87}, "main_hops": [{"hop": 1, "between_forms": ["B", "B"], "atoms_that_move_A": [["Cu", 2.47]], "Cu_at_the_top": {"height_A": -1.17, "neighbours_A": {"Cu": [2.31, 2.34, 2.4, 2.6, 2.66], "Si": [2.34]}, "next_atom_beyond_those_A": 3.21, "Voronoi_volume_A3": 15.5, "Bader_charge_e": -0.04}, "top_over_its_two_ends_eV": {"r²SCAN": [0.53, 0.53]}, "top_over_the_lowest_form_eV": {"r²SCAN": 0.6}}, {"hop": 2, "between_forms": ["A", "A"], "atoms_that_move_A": [["Cu", 2.39]], "Cu_at_the_top": {"height_A": -1.1, "neighbours_A": {"Cu": [2.31, 2.35, 2.36], "Si": [2.36]}, "next_atom_beyond_those_A": 2.67, "Voronoi_volume_A3": 15.6, "Bader_charge_e": 0.0}, "top_over_its_two_ends_eV": {"r²SCAN": [0.6, 0.6]}, "top_over_the_lowest_form_eV": {"r²SCAN": 0.6}}, {"hop": 3, "between_forms": ["A", "B"], "atoms_that_move_A": [["Cu", 2.56]], "Cu_at_the_top": {"height_A": -0.97, "neighbours_A": {"Cu": [2.3, 2.34, 2.43, 2.78, 2.79], "Si": [2.51, 2.6], "C": [2.83]}, "next_atom_beyond_those_A": 3.19, "Voronoi_volume_A3": 15.5, "Bader_charge_e": 0.09}, "top_over_its_two_ends_eV": {"r²SCAN": [0.63, 0.56]}, "top_over_the_lowest_form_eV": {"r²SCAN": 0.63}}], "lowest_route_along_[-101]": {"hops_in_a_repeat": 4, "repeat_A": {"[-101]": 2.53, "[1-21]": 8.76}, "highest_hop": 3, "migration_barrier_eV": {"r²SCAN": 0.63, "PBEsol": 0.67, "RPBE": 0.54}}, "lowest_route_along_[1-21]": {"hops_in_a_repeat": 4, "repeat_A": {"[-101]": 2.53, "[1-21]": 8.76}, "highest_hop": 3, "migration_barrier_eV": {"r²SCAN": 0.63, "PBEsol": 0.67, "RPBE": 0.54}}}, {"defect": "the Cu interstitial", "searched": {"PET-MAD": {"starts": 179, "forms": 11, "paths": 208}, "r²SCAN": {"forms": 5, "paths": 6, "further_tops_looked_at": 10}}, "forms": [{"form": "A", "Cu_atom_farthest_off_a_site": {"height_A": -0.19, "neighbours_A": {"C": [2.01], "Cu": [2.16, 2.25, 2.26], "Si": [2.25, 2.28, 2.3]}, "next_atom_beyond_those_A": 2.79, "Voronoi_volume_A3": 10.5, "from_the_nearest_Cu_site_A": 1.36, "Bader_charge_e": -0.22}, "host_atoms_well_off_their_sites": 2, "over_the_lowest_form_eV": {"r²SCAN": 0.0}}, {"form": "B", "Cu_atom_farthest_off_a_site": {"height_A": -0.14, "neighbours_A": {"C": [1.99], "Cu": [2.17, 2.19, 2.38, 2.4], "Si": [2.25, 2.26, 2.28]}, "next_atom_beyond_those_A": 3.22, "Voronoi_volume_A3": 10.2, "from_the_nearest_Cu_site_A": 1.53, "Bader_charge_e": -0.24}, "host_atoms_well_off_their_sites": 1, "over_the_lowest_form_eV": {"r²SCAN": 0.06}}, {"form": "C", "Cu_atom_farthest_off_a_site": {"height_A": -1.77, "neighbours_A": {"Cu": [2.15, 2.21, 2.26, 2.28, 2.35, 2.5, 2.51, 2.63]}, "next_atom_beyond_those_A": 2.79, "Voronoi_volume_A3": 10.7, "from_the_nearest_Cu_site_A": 1.22, "Bader_charge_e": -0.1}, "host_atoms_well_off_their_sites": 2, "over_the_lowest_form_eV": {"r²SCAN": 0.13}}, {"form": "D", "Cu_atom_farthest_off_a_site": {"height_A": -1.87, "neighbours_A": {"Cu": [2.14, 2.17, 2.31, 2.31, 2.42, 2.44, 2.47, 2.62, 2.78]}, "next_atom_beyond_those_A": 3.07, "Voronoi_volume_A3": 10.7, "from_the_nearest_Cu_site_A": 1.13, "Bader_charge_e": -0.08}, "host_atoms_well_off_their_sites": 2, "over_the_lowest_form_eV": {"r²SCAN": 0.14}}, {"form": "E", "Cu_atom_farthest_off_a_site": {"height_A": -1.85, "neighbours_A": {"Cu": [2.14, 2.18, 2.29, 2.29, 2.41, 2.45, 2.52, 2.56]}, "next_atom_beyond_those_A": 2.91, "Voronoi_volume_A3": 10.7, "from_the_nearest_Cu_site_A": 1.15, "Bader_charge_e": -0.09}, "host_atoms_well_off_their_sites": 2, "over_the_lowest_form_eV": {"r²SCAN": 0.14}}], "formation_energy_eV": {"r²SCAN": 2.22, "PBEsol": 2.27, "RPBE": 1.83}, "main_hops": [{"hop": 1, "between_forms": ["C", "D"], "atoms_that_move_A": [["Cu", 1.23], ["Cu", 0.88]], "Cu_at_the_top": {"height_A": -1.8, "neighbours_A": {"Cu": [2.2, 2.21, 2.21, 2.27, 2.31, 2.34, 2.56]}, "next_atom_beyond_those_A": 2.94, "Voronoi_volume_A3": 10.8, "Bader_charge_e": -0.1}, "top_over_its_two_ends_eV": {"r²SCAN": [0.15, 0.14]}, "top_over_the_lowest_form_eV": {"r²SCAN": 0.28}}, {"hop": 2, "between_forms": ["D", "B"], "atoms_that_move_A": [["Cu", 2.49], ["Cu", 1.82], ["Cu", 1.05]], "Cu_at_the_top": {"height_A": -1.64, "neighbours_A": {"Cu": [2.18, 2.2, 2.23, 2.25, 2.36, 2.38, 2.6]}, "next_atom_beyond_those_A": 2.84, "Voronoi_volume_A3": 10.9, "Bader_charge_e": -0.1}, "top_over_its_two_ends_eV": {"r²SCAN": [0.34, 0.42]}, "top_over_the_lowest_form_eV": {"r²SCAN": 0.48}}, {"hop": 3, "between_forms": ["A", "C"], "atoms_that_move_A": [["Cu", 2.44], ["Cu", 1.59], ["Cu", 1.17]], "Cu_at_the_top": {"height_A": -1.82, "neighbours_A": {"Cu": [2.14, 2.21, 2.21, 2.34, 2.43, 2.47, 2.47]}, "next_atom_beyond_those_A": 2.86, "Voronoi_volume_A3": 11.1, "Bader_charge_e": -0.06}, "top_over_its_two_ends_eV": {"r²SCAN": [0.51, 0.38]}, "top_over_the_lowest_form_eV": {"r²SCAN": 0.51}}, {"hop": 4, "between_forms": ["B", "A"], "atoms_that_move_A": [["Cu", 2.27], ["Cu", 1.6], ["Cu", 1.51]], "Cu_at_the_top": {"height_A": -1.66, "neighbours_A": {"Cu": [2.18, 2.23, 2.24, 2.25, 2.35, 2.37]}, "next_atom_beyond_those_A": 2.69, "Voronoi_volume_A3": 11.0, "Bader_charge_e": -0.1}, "top_over_its_two_ends_eV": {"r²SCAN": [0.57, 0.62]}, "top_over_the_lowest_form_eV": {"r²SCAN": 0.62}}], "lowest_route_along_[-101]": {"hops_in_a_repeat": 4, "repeat_A": {"[-101]": 6.32, "[1-21]": 6.57}, "highest_hop": 4, "migration_barrier_eV": {"r²SCAN": 0.62, "PBEsol": 0.67, "RPBE": 0.51}}, "lowest_route_along_[1-21]": {"hops_in_a_repeat": 4, "repeat_A": {"[-101]": 6.32, "[1-21]": 6.57}, "highest_hop": 4, "migration_barrier_eV": {"r²SCAN": 0.62, "PBEsol": 0.67, "RPBE": 0.51}}}], "result": {"in the perfect crystal": {"carried_in_r²SCAN_by": "the Cu vacancy", "activation_energy_eV": {"r²SCAN": 1.96, "PBEsol": 2.07, "RPBE": 1.69}}, "along [-101]": {"carried_in_r²SCAN_by": "the Cu vacancy", "activation_energy_eV": {"r²SCAN": 1.6, "PBEsol": 1.77, "RPBE": 1.41}}, "along [1-21]": {"carried_in_r²SCAN_by": "the Cu vacancy", "activation_energy_eV": {"r²SCAN": 1.6, "PBEsol": 1.77, "RPBE": 1.41}}, "easiest_direction_less_the_perfect_crystal_eV": {"r²SCAN": -0.36, "PBEsol": -0.3, "RPBE": -0.28}, "agreement": "The methods agree on the sign. In r²SCAN, PBEsol and RPBE the activation energy is lower along the interface. They span 0.08 eV, or 22% of the largest.", "log10_rates": {"about": "The common logarithm of (kT/h) exp(−E/kT), per second, with that activation energy as E. The prefactor is assumed, and entropies and correlation are left out, so it may be off by a few powers of ten.", "at_100_C": {"easiest direction": {"r²SCAN": -8.7, "PBEsol": -11.0, "RPBE": -6.2, "spread": 4.8}, "perfect crystal": {"r²SCAN": -13.6, "PBEsol": -15.1, "RPBE": -9.9, "spread": 5.2}}, "at_400_C": {"easiest direction": {"r²SCAN": 1.2, "PBEsol": -0.1, "RPBE": 2.6, "spread": 2.7}, "perfect crystal": {"r²SCAN": -1.5, "PBEsol": -2.4, "RPBE": 0.5, "spread": 2.9}}}}, "structures": {"of": "the Cu vacancy, at the interface, relaxed in r²SCAN", "cell_A": [[8.8487, 2.1895, 0.0], [-6.3205, 6.5684, 0.0], [0.0, 0.0, 24.6907]], "interface_at_z_A": 12.35, "symbols": "Si Si Si Si Si Si Si Si Si C C C C C C C C C Cu Cu Cu Cu Cu Cu Cu Cu Cu Cu Cu Cu Cu Si Si Si Si Si Si Si Si Si C C C C C C C C C Si Si Si Si Si Si Si Si Si C C C C C C C C C Si Si Si Si Si Si Si Si Si C C C C C C C C C Cu Cu Cu Cu Cu Cu Cu Cu Cu Cu Cu Cu Cu Cu Cu Cu Cu Cu Cu Cu Cu Cu Cu Cu Cu Cu Cu Cu Cu Cu Cu Cu Cu Cu Cu Cu Cu Cu Cu Cu Cu Cu Cu Cu Cu Cu Cu Cu Cu Cu Cu Cu Cu Cu Cu Cu Cu Cu Cu Cu Cu Cu Cu Cu Cu Cu Cu Cu Cu Cu Cu Cu Cu Cu Cu Cu Cu", "lowest_form_A": [[-2.1, 2.19, 21.06], [-6.31, 6.56, 21.04], [0.85, 2.91, 21.06], [-4.21, 4.38, 21.06], [-3.35, 7.3, 21.06], [3.8, 3.65, 21.06], [-1.25, 5.11, 21.08], [5.92, 1.46, 21.06], [1.69, 5.83, 21.06], [-0.83, 3.4, 21.69], [1.28, 1.2, 21.67], [2.11, 4.13, 21.62], [-2.94, 5.59, 21.69], [4.23, 1.94, 21.62], [5.06, 4.87, 21.62], [0.01, 6.33, 21.69], [7.19, 2.69, 21.67], [2.94, 7.06, 21.67], [5.03, 4.46, 23.58], [3.69, 6.58, 23.55], [-6.31, 6.56, 23.5], [-1.25, 2.24, 23.5], [-2.57, 4.43, 23.49], [-3.74, 6.54, 23.5], [1.32, 2.08, 23.55], [-0.01, 4.31, 23.49], [-1.18, 6.58, 23.49], [3.9, 2.17, 23.58], [2.48, 4.3, 23.58], [1.23, 6.54, 23.5], [6.4, 2.28, 23.55], [2.94, 0.73, 13.46], [-1.3, 5.12, 13.4], [-0.43, 8.01, 13.44], [0.85, 2.9, 13.42], [1.71, 5.84, 13.43], [-6.31, 6.56, 13.45], [3.8, 3.64, 13.46], [-4.19, 4.38, 13.46], [6.75, 4.36, 13.43], [4.21, 1.94, 14.11], [0.0, 6.3, 14.08], [7.16, 2.66, 14.1], [2.11, 4.13, 14.09], [2.96, 7.05, 14.11], [1.26, 1.21, 14.12], [5.07, 4.86, 14.11], [-2.96, 5.6, 14.13], [-0.84, 3.42, 14.06], [-2.95, 5.59, 16.01], [-0.84, 3.41, 15.98], [0.0, 6.31, 15.99], [1.26, 1.21, 16.0], [2.11, 4.13, 16.0], [2.96, 7.05, 16.0], [4.22, 1.94, 16.01], [5.07, 4.86, 16.01], [7.16, 2.67, 15.99], [-1.68, 6.81, 16.63], [0.42, 4.61, 16.62], [1.27, 7.53, 16.62], [2.53, 2.43, 16.63], [3.38, 5.35, 16.63], [-4.63, 6.08, 16.64], [5.48, 3.16, 16.63], [-2.52, 3.89, 16.63], [-0.42, 1.7, 16.61], [-2.52, 3.89, 18.53], [-0.42, 1.7, 18.51], [0.43, 4.61, 18.53], [-4.63, 6.08, 18.52], [2.54, 2.43, 18.53], [3.38, 5.35, 18.53], [-1.67, 6.81, 18.53], [5.48, 3.16, 18.53], [1.27, 7.54, 18.52], [-1.26, 5.1, 19.16], [0.85, 2.91, 19.15], [1.69, 5.84, 19.15], [-3.36, 7.29, 19.15], [3.8, 3.64, 19.14], [-4.21, 4.38, 19.15], [-0.41, 8.02, 19.15], [-2.1, 2.19, 19.15], [-6.32, 6.56, 19.14], [6.33, 3.67, 0.92], [5.06, 5.87, 0.91], [-5.04, 5.86, 0.91], [-0.0, 1.46, 0.91], [-1.27, 3.65, 0.88], [-2.5, 5.86, 0.88], [2.56, 1.46, 0.91], [1.26, 3.62, 0.91], [0.02, 5.82, 0.88], [5.11, 1.46, 0.91], [3.81, 3.65, 0.92], [2.53, 5.82, 0.92], [1.29, 8.02, 0.91], [7.61, 2.92, 2.97], [-2.51, 2.93, 2.97], [-3.76, 5.12, 2.97], [1.29, 0.74, 2.98], [0.01, 2.92, 2.97], [-1.24, 5.11, 2.96], [-2.49, 7.3, 2.97], [2.55, 2.92, 2.98], [1.28, 5.1, 2.98], [0.03, 7.29, 2.97], [5.08, 2.92, 2.98], [3.81, 5.12, 2.98], [2.55, 7.3, 2.98], [-2.5, 4.39, 5.05], [-3.75, 6.58, 5.04], [1.29, 2.2, 5.04], [0.03, 4.38, 5.05], [-1.22, 6.57, 5.05], [3.83, 2.2, 5.04], [2.56, 4.38, 5.04], [1.3, 6.56, 5.04], [6.36, 2.19, 5.03], [5.08, 4.39, 5.04], [3.82, 6.58, 5.04], [-6.29, 6.58, 5.03], [-1.24, 2.2, 5.04], [-1.23, 3.66, 7.13], [-2.48, 5.85, 7.12], [2.58, 1.48, 7.1], [1.31, 3.65, 7.12], [0.04, 5.84, 7.13], [5.11, 1.47, 7.11], [3.83, 3.66, 7.11], [2.57, 5.83, 7.1], [1.31, 8.03, 7.08], [6.35, 3.66, 7.1], [5.09, 5.85, 7.12], [-5.01, 5.85, 7.08], [0.04, 1.47, 7.08], [0.04, 2.94, 9.17], [-1.2, 5.11, 9.23], [-2.45, 7.32, 9.18], [2.58, 2.93, 9.19], [1.31, 5.09, 9.21], [0.06, 7.3, 9.16], [5.1, 2.94, 9.19], [3.83, 5.11, 9.2], [2.59, 7.31, 9.12], [7.62, 2.94, 9.12], [-2.5, 2.95, 9.19], [-3.74, 5.14, 9.16], [1.32, 0.76, 9.12], [1.26, 2.27, 11.2], [-1.18, 6.55, 11.3], [3.84, 2.23, 11.35], [2.58, 4.41, 11.35], [1.37, 6.55, 11.19], [6.37, 2.15, 11.22], [5.14, 4.4, 11.36], [3.9, 6.62, 11.22], [-6.26, 6.6, 11.13], [-1.23, 2.2, 11.21], [-2.44, 4.43, 11.28], [-3.73, 6.65, 11.2]], "top_of_the_easiest_route_A": [[-2.1, 2.19, 21.06], [-6.31, 6.56, 21.04], [0.85, 2.91, 21.06], [-4.21, 4.38, 21.06], [-3.35, 7.3, 21.06], [3.8, 3.65, 21.06], [-1.25, 5.11, 21.08], [5.92, 1.46, 21.06], [1.69, 5.83, 21.06], [-0.83, 3.4, 21.69], [1.28, 1.2, 21.67], [2.11, 4.13, 21.62], [-2.94, 5.59, 21.69], [4.23, 1.94, 21.62], [5.06, 4.87, 21.62], [0.01, 6.33, 21.69], [7.19, 2.69, 21.67], [2.94, 7.06, 21.67], [5.03, 4.46, 23.58], [3.69, 6.58, 23.55], [-6.31, 6.56, 23.5], [-1.25, 2.24, 23.5], [-2.57, 4.43, 23.49], [-3.74, 6.54, 23.5], [1.32, 2.08, 23.55], [-0.01, 4.31, 23.49], [-1.18, 6.58, 23.49], [3.9, 2.17, 23.58], [2.48, 4.3, 23.58], [1.23, 6.54, 23.5], [6.4, 2.28, 23.55], [2.93, 0.74, 13.46], [-1.3, 5.12, 13.42], [-0.43, 8.0, 13.45], [0.85, 2.94, 13.44], [1.67, 5.83, 13.41], [-6.32, 6.57, 13.44], [3.82, 3.63, 13.45], [-4.2, 4.37, 13.45], [6.76, 4.37, 13.44], [4.22, 1.93, 14.12], [-0.0, 6.3, 14.1], [7.16, 2.67, 14.1], [2.14, 4.14, 14.08], [2.95, 7.05, 14.08], [1.25, 1.23, 14.11], [5.07, 4.86, 14.11], [-2.97, 5.6, 14.12], [-0.84, 3.42, 14.08], [-2.96, 5.6, 16.01], [-0.84, 3.41, 15.99], [-0.0, 6.32, 16.0], [1.26, 1.22, 16.0], [2.12, 4.14, 15.99], [2.95, 7.05, 15.99], [4.22, 1.94, 16.01], [5.06, 4.86, 16.01], [7.16, 2.67, 15.99], [-1.68, 6.8, 16.64], [0.43, 4.62, 16.62], [1.26, 7.54, 16.62], [2.53, 2.43, 16.63], [3.38, 5.35, 16.62], [-4.64, 6.08, 16.63], [5.48, 3.16, 16.63], [-2.52, 3.89, 16.63], [-0.43, 1.7, 16.62], [-2.52, 3.89, 18.53], [-0.42, 1.7, 18.52], [0.43, 4.61, 18.53], [-4.63, 6.08, 18.52], [2.53, 2.43, 18.53], [3.38, 5.35, 18.52], [-1.68, 6.81, 18.54], [5.48, 3.16, 18.53], [1.27, 7.54, 18.52], [-1.26, 5.1, 19.17], [0.84, 2.91, 19.15], [1.69, 5.84, 19.15], [-3.37, 7.29, 19.15], [3.8, 3.65, 19.14], [-4.21, 4.38, 19.15], [-0.41, 8.03, 19.15], [-2.1, 2.19, 19.15], [-6.32, 6.57, 19.14], [6.33, 3.67, 0.92], [5.06, 5.87, 0.91], [-5.03, 5.86, 0.91], [0.0, 1.46, 0.91], [-1.27, 3.65, 0.89], [-2.49, 5.86, 0.88], [2.57, 1.46, 0.91], [1.26, 3.62, 0.91], [0.03, 5.82, 0.88], [5.11, 1.46, 0.91], [3.81, 3.65, 0.92], [2.54, 5.82, 0.92], [1.3, 8.02, 0.9], [7.62, 2.92, 2.98], [-2.5, 2.93, 2.98], [-3.75, 5.13, 2.97], [1.3, 0.74, 2.98], [0.02, 2.92, 2.98], [-1.23, 5.11, 2.97], [-2.48, 7.31, 2.97], [2.56, 2.92, 2.98], [1.29, 5.1, 2.97], [0.04, 7.3, 2.96], [5.09, 2.92, 2.98], [3.82, 5.12, 2.98], [2.57, 7.3, 2.97], [-2.48, 4.39, 5.06], [-3.73, 6.59, 5.04], [1.31, 2.2, 5.05], [0.04, 4.38, 5.06], [-1.21, 6.58, 5.04], [3.84, 2.2, 5.04], [2.57, 4.38, 5.04], [1.32, 6.57, 5.03], [6.37, 2.19, 5.03], [5.1, 4.38, 5.05], [3.85, 6.58, 5.03], [-6.27, 6.58, 5.03], [-1.23, 2.2, 5.05], [-1.2, 3.65, 7.15], [-2.46, 5.85, 7.12], [2.6, 1.48, 7.12], [1.32, 3.65, 7.13], [0.05, 5.85, 7.1], [5.12, 1.48, 7.1], [3.84, 3.65, 7.13], [2.6, 5.84, 7.07], [1.33, 8.04, 7.07], [6.36, 3.66, 7.11], [5.11, 5.84, 7.12], [-4.98, 5.85, 7.07], [0.06, 1.48, 7.11], [0.1, 2.94, 9.26], [-1.16, 5.11, 9.22], [-2.43, 7.32, 9.19], [2.58, 2.94, 9.26], [1.34, 5.15, 9.11], [0.08, 7.32, 9.14], [5.1, 2.94, 9.2], [3.84, 5.1, 9.21], [2.62, 7.3, 9.09], [7.65, 2.93, 9.12], [-2.47, 2.92, 9.2], [-3.7, 5.11, 9.15], [1.36, 0.72, 9.12], [1.3, 1.96, 11.29], [-1.12, 6.49, 11.3], [3.82, 2.25, 11.37], [1.34, 4.26, 11.37], [1.39, 6.59, 11.16], [6.34, 2.14, 11.22], [5.12, 4.38, 11.37], [3.92, 6.57, 11.19], [-6.28, 6.51, 11.11], [-1.21, 2.15, 11.22], [-2.39, 4.37, 11.28], [-3.64, 6.56, 11.2]]}, "notes_on_the_results": {"doubts": ["For the Cu interstitial, at the interface: at its highest point in either direction the two sides have sheared by 0.4 Å, which one defect couldn't do to a wide interface, so that barrier may depend on the cell's width."]}, "run_times": ["search for forms and paths on the learned potential PET-MAD, 2 runs (162 to 164 atoms): 449 to 4,305 s each on 16 vCPUs (AMD EPYC).", "r²SCAN relaxations of forms, paths and saddles in the DFT code, 32 runs (107 to 164 atoms): 63 to 4,463 s each on 8 vCPUs (AMD EPYC, Intel Xeon).", "search for forms and paths on the learned potential PET-MAD, 18 runs (107 to 164 atoms): 2 to 1,938 s each on 8 vCPUs (AMD EPYC, Intel Xeon).", "r²SCAN single point, with a search for lower electronic states, in the DFT code, 14 runs (107 to 163 atoms): 30 to 56 s each on one H200.", "PBEsol stresses of the perfect crystal, for its lattice, in the DFT code (1 atoms): 4 s on 16 vCPUs (AMD EPYC).", "PBEsol single point, with a search for lower electronic states, in the DFT code, 4 runs (162 to 163 atoms): 21 to 28 s each on one H200.", "RPBE stresses of the perfect crystal, for its lattice, in the DFT code (1 atoms): 5 s on 16 vCPUs (AMD EPYC).", "RPBE single point, with a search for lower electronic states, in the DFT code, 4 runs (162 to 163 atoms): 22 to 33 s each on one H200.", "r²SCAN single point, with a search for lower electronic states, in the DFT code, 10 runs (108 to 164 atoms): 371 to 1,288 s each on 16 vCPUs (AMD EPYC, Intel Xeon).", "PBEsol single point, with a search for lower electronic states, in the DFT code, 3 runs (164 atoms): 496 to 1,132 s each on 16 vCPUs (AMD EPYC, Intel Xeon).", "RPBE single point, with a search for lower electronic states, in the DFT code, 3 runs (164 atoms): 835 to 1,215 s each on 16 vCPUs (Intel Xeon).", "PBEsol single point, with a search for lower electronic states, in the DFT code, 5 runs (107 to 109 atoms): 326 to 493 s each on 8 vCPUs (AMD EPYC).", "RPBE single point, with a search for lower electronic states, in the DFT code, 5 runs (107 to 109 atoms): 359 to 490 s each on 8 vCPUs (AMD EPYC).", "r²SCAN single point, with a search for lower electronic states, in the DFT code (109 atoms): 38 s on one H100."]}